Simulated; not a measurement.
{"formula": "BiMgAtO6", "space_group": "P312", "property": "effective masses", "method": {"name": "r²SCAN without spin–orbit coupling or phonons, as the bare bands' conductivity masses, averaged over each edge's carriers at 300 K", "program": "The DFT code and BoltzTraP2 26.3.1"}, "notes": ["A carrier's mass is the harmonic mean over directions.", "The distance to the next band is the least at one k-point, among the states within 0.1 eV of the edge.", "Spin–orbit coupling on its heavy atoms can change the masses markedly.", "Coordinates of k are in the reciprocal axes of the conventional cell.", "The remaining notes are on the crystal's structure and ground state.", "Nearly all the compounds of At from which the hull is built are copies of like elements' compounds, so a missing competing phase is likelier than usual.", "Spin–orbit coupling, left out unless a result names it, is strong in At. In our r²SCAN tests it raised four astatides' formation energies by 0.2 eV per At atom, lowered KAtF₄'s by as much, and narrowed the astatides' gaps by up to 0.9 eV.", "With spin–orbit coupling a gap in r²SCAN is usually too narrow, so it needn't be nearer the real one than the gap without."], "caution": "Some of these results are doubtful; see the notes after them.", "structure": {"cell": {"a": 5.347, "c": 4.964}, "sites": [["Bi", "1a", 0, 0, 0], ["Mg", "1d", "1/3", "2/3", 0.5], ["At", "1f", "2/3", "1/3", 0.5], ["O", "6l", 0.3668, 0.011, 0.7234]], "relaxed_in": "r²SCAN", "starting_structure": "a guess, made by putting other elements into another crystal's structure, with its cell estimated from like compounds, by learned potentials and a fit to DFT's volumes"}, "values": {"electron_mass_mₑ": 0.73, "electron_masses_by_direction_mₑ": {"in the ab plane": 0.71, "along c": 0.79}, "electron_density_of_states_mass_mₑ": 1.1, "effective_density_of_conduction_states_at_300_K_per_cm3": 2.9e+19, "conduction_bottom_at": "near k = (0.66, −0.33, 0.29)", "distance_to_the_next_conduction_band_eV": 3.89, "hole_mass_mₑ": 0.6, "hole_masses_by_direction_mₑ": {"in the ab plane": 0.62, "along c": 0.55}, "hole_density_of_states_mass_mₑ": 0.89, "effective_density_of_valence_states_at_300_K_per_cm3": 2.1e+19, "valence_top_at": "near k = (0.67, −0.33, 0.15)", "distance_to_the_next_valence_band_eV": 1.08}, "ground_state": {"method": "r²SCAN", "program": "dft", "energy_above_hull_meV_per_atom": 99, "magnetic_order": "none"}, "notes_on_the_results": {"notes": ["The gap of these bands, 0.54 eV, is well under HSE06's with spin–orbit coupling, 0.94, so their edges may be other states than the real ones, or have other shapes.", "The remaining notes are on the crystal's structure and ground state.", "At its size, the gap in r²SCAN is typically 20 to 40% too narrow, by our tests, and can be under half the real one."], "on_the_method": {"known_error": "These bands' gap is far from HSE06's, which our tests don't cover, and a light band's mass can then be off by a factor of two or more."}}, "run_times": {"this_property": ["r²SCAN single point with band energies, 4 runs (9 atoms, 252 k-points): from 15 s (bands at 7 k-points) to 42 s (bands at 172 k-points) on 4 vCPUs (Intel Xeon), summing to 1.7 min.", "r²SCAN single point with band energies, 3 runs (9 atoms, 252 k-points): from 21 s to 22 s (both of those: bands at 320 k-points) on 16 vCPUs (Intel Xeon), summing to 65 s.", "BoltzTraP2, band interpolation and Boltzmann transport (9 atoms, 2 bands, 445 irreducible k-points): 39 s on 4 vCPUs (Intel Xeon).", "Together these used 27 vCPU-minutes."]}}